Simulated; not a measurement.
{"series": "Wet etching by HF₂⁻, with 1 further water molecule: Si–OSiH₃, with F or OSiH₃ on the centre", "what_changes": "the number of OSiH₃ groups on the centre", "about": "These values are gathered from the members' own records, and the series may have further members that aren't given here. A pair of members is compared in the methods that have both. The methods disagree on it if two put it in opposite orders, each by more than any stated margin, and it's otherwise too close to tell if one is within that margin. Signs are counted likewise. A percentage is null where the mean size is within the margin. Agreement between methods doesn't show that they're right.", "quantities": [{"quantity": "the free-energy barrier at 25 °C, in kJ/mol, as the largest rise from the separate reactants, their complex or an intermediate", "methods_and_checks": ["Each cluster is a free molecule, whose name gives the bond that breaks after a dash, or as atoms 1 and 2 of its SMILES, and one step's rate isn't a film's etch rate. The functionals' values are def2-TZVPD single points by PySCF 2.15.1, in SMD water unless another continuum is named, on B3LYP-D4's structures, which a learned potential proposed, and with B3LYP-D4's vibrations. Any CCSD(T) is Psi4 1.11's DLPNO, with MP2's correction to the basis limit and ωB97M-V's solvation. The separate reactants are the cluster alone, and the etchant with its waters, each at 1 mol/L but for water, which is pure. Every method's barrier is along the path whose top is the lowest found by ωB97M-V, though it may start from a minimum beside that path, and every method's highest free energy is on that same path, which needn't be the lowest by the other methods. These calculations missed their check against measurements. ωB97M-V's barriers are 13 kJ/mol (17%) off on average for molecules in water, and order 49 of 53 clearly different pairs rightly, but its differences are about as far off as the measured ones are large. Against films' etch rates it's 27 kJ/mol (30%) off for Si, Ge and their compounds, and 44 (54%) too low for metals' oxides. It orders only 24 of 35 clear pairs of films rightly, and wrongly makes nitride faster than silica in dilute HF, and Ge slower than Si in H₂O₂.", "The continuum alone hydrates a small ion too weakly, so with few waters the separate reactants lie too high, by tens of kJ/mol where there are none, and the levels above them are too low. The barrier can still be much higher, with so little water to carry a proton or hydrate the group that leaves."], "members": [{"member": "SiF₃–OSiH₃", "note": "Associative.", "ωB97M-V": 27.8, "PBE0-D3(BJ)": 32.6, "r²SCAN-D4": 26.2, "LC-ωPBE-D3(BJ)": 32.3, "CCSD(T)": 31.6, "ωB97M-V in C-PCM": 32.2}, {"member": "Si(OSiH₃)F₂–OSiH₃", "note": "Associative.", "ωB97M-V": 36.4, "PBE0-D3(BJ)": 49.1, "r²SCAN-D4": 31.7, "LC-ωPBE-D3(BJ)": 46.5, "CCSD(T)": 48.6, "ωB97M-V in C-PCM": 38.3}], "agreement": {"margin": 4.0, "all methods": {"on_each_member's_sign": {"agree": 2, "disagree": 0}, "on_each_pair's_order": {"agree": 1, "disagree": 0}}, "PBE0-D3(BJ) against ωB97M-V": {"on_each_member's_sign": {"agree": 2, "disagree": 0}, "on_each_pair's_order": {"agree": 1, "disagree": 0}, "mean_difference": 8.75, "mean_absolute_difference_as_percent_of_the_mean_size": 27.3, "mean_absolute_difference_in_changes_between_members_as_percent_of_their_mean_size": 91.9}, "r²SCAN-D4 against ωB97M-V": {"on_each_member's_sign": {"agree": 2, "disagree": 0}, "on_each_pair's_order": {"agree": 1, "disagree": 0}, "mean_difference": -3.15, "mean_absolute_difference_as_percent_of_the_mean_size": 9.8, "mean_absolute_difference_in_changes_between_members_as_percent_of_their_mean_size": 36.0}, "LC-ωPBE-D3(BJ) against ωB97M-V": {"on_each_member's_sign": {"agree": 2, "disagree": 0}, "on_each_pair's_order": {"agree": 1, "disagree": 0}, "mean_difference": 7.3, "mean_absolute_difference_as_percent_of_the_mean_size": 22.7, "mean_absolute_difference_in_changes_between_members_as_percent_of_their_mean_size": 65.1}, "CCSD(T) against ωB97M-V": {"on_each_member's_sign": {"agree": 2, "disagree": 0}, "on_each_pair's_order": {"agree": 1, "disagree": 0}, "mean_difference": 8.0, "mean_absolute_difference_as_percent_of_the_mean_size": 24.9, "mean_absolute_difference_in_changes_between_members_as_percent_of_their_mean_size": 97.7}, "ωB97M-V in C-PCM against ωB97M-V": {"on_each_member's_sign": {"agree": 2, "disagree": 0}, "on_each_pair's_order": {"agree": 1, "disagree": 0}, "mean_difference": 3.15, "mean_absolute_difference_as_percent_of_the_mean_size": 9.8, "mean_absolute_difference_in_changes_between_members_as_percent_of_their_mean_size": 29.1}}}, {"quantity": "the path's highest free energy above the separate reactants at 25 °C, in kJ/mol", "methods_and_checks": ["Each cluster is a free molecule, whose name gives the bond that breaks after a dash, or as atoms 1 and 2 of its SMILES, and one step's rate isn't a film's etch rate. The functionals' values are def2-TZVPD single points by PySCF 2.15.1, in SMD water unless another continuum is named, on B3LYP-D4's structures, which a learned potential proposed, and with B3LYP-D4's vibrations. Any CCSD(T) is Psi4 1.11's DLPNO, with MP2's correction to the basis limit and ωB97M-V's solvation. The separate reactants are the cluster alone, and the etchant with its waters, each at 1 mol/L but for water, which is pure. Every method's barrier is along the path whose top is the lowest found by ωB97M-V, though it may start from a minimum beside that path, and every method's highest free energy is on that same path, which needn't be the lowest by the other methods. These calculations missed their check against measurements. ωB97M-V's barriers are 13 kJ/mol (17%) off on average for molecules in water, and order 49 of 53 clearly different pairs rightly, but its differences are about as far off as the measured ones are large. Against films' etch rates it's 27 kJ/mol (30%) off for Si, Ge and their compounds, and 44 (54%) too low for metals' oxides. It orders only 24 of 35 clear pairs of films rightly, and wrongly makes nitride faster than silica in dilute HF, and Ge slower than Si in H₂O₂.", "The continuum alone hydrates a small ion too weakly, so with few waters the separate reactants lie too high, by tens of kJ/mol where there are none, and the levels above them are too low. The barrier can still be much higher, with so little water to carry a proton or hydrate the group that leaves."], "members": [{"member": "SiF₃–OSiH₃", "ωB97M-V": 27.3, "PBE0-D3(BJ)": 31.2, "r²SCAN-D4": 24.3, "LC-ωPBE-D3(BJ)": 31.9, "CCSD(T)": 30.6, "ωB97M-V in C-PCM": 32.2}, {"member": "Si(OSiH₃)F₂–OSiH₃", "ωB97M-V": 35.4, "PBE0-D3(BJ)": 49.1, "r²SCAN-D4": 29.1, "LC-ωPBE-D3(BJ)": 46.5, "CCSD(T)": 48.6, "ωB97M-V in C-PCM": 38.1}], "agreement": {"margin": 4.0, "all methods": {"on_each_member's_sign": {"agree": 2, "disagree": 0}, "on_each_pair's_order": {"agree": 1, "disagree": 0}}, "PBE0-D3(BJ) against ωB97M-V": {"on_each_member's_sign": {"agree": 2, "disagree": 0}, "on_each_pair's_order": {"agree": 1, "disagree": 0}, "mean_difference": 8.8, "mean_absolute_difference_as_percent_of_the_mean_size": 28.1, "mean_absolute_difference_in_changes_between_members_as_percent_of_their_mean_size": 121.0}, "r²SCAN-D4 against ωB97M-V": {"on_each_member's_sign": {"agree": 2, "disagree": 0}, "on_each_pair's_order": {"agree": 1, "disagree": 0}, "mean_difference": -4.65, "mean_absolute_difference_as_percent_of_the_mean_size": 14.8, "mean_absolute_difference_in_changes_between_members_as_percent_of_their_mean_size": 40.7}, "LC-ωPBE-D3(BJ) against ωB97M-V": {"on_each_member's_sign": {"agree": 2, "disagree": 0}, "on_each_pair's_order": {"agree": 1, "disagree": 0}, "mean_difference": 7.85, "mean_absolute_difference_as_percent_of_the_mean_size": 25.0, "mean_absolute_difference_in_changes_between_members_as_percent_of_their_mean_size": 80.2}, "CCSD(T) against ωB97M-V": {"on_each_member's_sign": {"agree": 2, "disagree": 0}, "on_each_pair's_order": {"agree": 1, "disagree": 0}, "mean_difference": 8.25, "mean_absolute_difference_as_percent_of_the_mean_size": 26.3, "mean_absolute_difference_in_changes_between_members_as_percent_of_their_mean_size": 122.2}, "ωB97M-V in C-PCM against ωB97M-V": {"on_each_member's_sign": {"agree": 2, "disagree": 0}, "on_each_pair's_order": {"agree": 1, "disagree": 0}, "mean_difference": 3.8, "mean_absolute_difference_as_percent_of_the_mean_size": 12.1, "mean_absolute_difference_in_changes_between_members_as_percent_of_their_mean_size": 27.2}}}]}